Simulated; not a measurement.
{"formula": "Sc3Rh2Ag", "space_group": "P4/mmm", "property": "plasma frequency and Fermi velocity", "method": {"name": "r²SCAN", "program": "The DFT code and BoltzTraP2 26.3.1", "known_error": "In our tests on 28 metals, its plasma frequencies missed the measured ones by 13% in the median and were mostly too high, most of all in the magnets Fe and FeSn, at 1.7 and 2.6 times the measured."}, "notes": ["BoltzTraP2 interpolated the bands from 8190 irreducible k-points. The sums over the Fermi surface are at 300 K, without spin–orbit coupling. The plasma frequency is Drude's, unscreened. All electrons are taken to have one mean free path λ, which isn't calculated. Correlations that make electrons heavier are left out."], "structure": {"cell": {"a": 3.202, "c": 10.349}, "sites": [["Sc", "1a", 0, 0, 0], ["Sc", "2g", 0, 0, 0.3135], ["Rh", "2h", 0.5, 0.5, 0.1597], ["Ag", "1d", 0.5, 0.5, 0.5]], "relaxed_in": "r²SCAN", "starting_structure": "a guess, made by putting other elements into another crystal's structure, and relaxing or resizing it with learned potentials"}, "values": {"plasma_frequency_eV": 4.75, "rms_fermi_velocity_1e5_m_per_s": 5.6, "resistivity_times_mean_free_path_1e-16_ohm_m2": 12.8, "lowest_plasma_frequency_eV": 4.5, "highest_plasma_frequency_eV": 5.22, "resistivity_times_mean_free_path_along_best_axis_1e-16_ohm_m2": 11.4, "resistivity_times_mean_free_path_along_worst_axis_1e-16_ohm_m2": 13.7}, "ground_state": {"method": "r²SCAN", "program": "dft", "energy_above_hull_meV_per_atom": 4, "magnetic_order": "none"}, "notes_on_the_results": {"notes": ["The plasma frequency is 4.50 eV in the ab plane and 5.22 along c, with a root mean square of 4.75. On their own k-mesh, these sums have 0.49 states per eV and atom at the Fermi level.", "The resistivity times λ is 13.7 × 10⁻¹⁶ Ω m² in the ab plane and 11.4 along c, with a harmonic mean of 12.8."]}, "run_times": {"this_property": ["r²SCAN single point with band energies, 7 runs (6 atoms, 432 k-points): from 10 s (bands at 84 k-points) to 26 s (bands at 320 k-points) on 4 vCPUs (AMD EPYC), summing to 2.5 min.", "r²SCAN single point with band energies, 9 runs (6 atoms, 432 k-points): from 8 s (bands at 462 k-points) to 18 s (bands at 1,543 k-points) on 16 vCPUs (AMD EPYC), summing to 2.1 min.", "BoltzTraP2, band interpolation and Boltzmann transport, 5 runs (6 atoms, 6 bands): from 10 s (84 irreducible k-points) to 1.8 min (3,087 irreducible k-points) on 4 vCPUs (AMD EPYC), summing to 2.6 min.", "BoltzTraP2, band interpolation and Boltzmann transport (6 atoms, 6 bands, 8,190 irreducible k-points): 4.9 min on 32 vCPUs (AMD EPYC).", "Together these used 3.5 vCPU-hours."]}}